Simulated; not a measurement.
{"property": "how strain changes a point defect's energies", "host": "wurtzite GaN", "formula": "GaN", "defect": "an interstitial Co", "symbol": "Co_i", "method": "Plane-wave PAW DFT, in a supercell of 300 sites with one k-point at Γ, Gaussian smearing of 0.01 eV and no symmetry, at 0 K and without vibrations, dispersion or spin–orbit coupling. Each charge starts from its own lowest site, structure and spin, which a search of many sites, rebonded shapes and random moves had found in r²SCAN and HSE06, without strain. HSE06 relaxed the atoms to 0.005 eV/Å without strain, and to 0.01 at each strain of the series. DD-r²SCAN and r²SCAN each moved the atoms again, without strain. Each method has its own lattice and elastic constants, and its cutoff's middle is 510 eV in HSE06, 570 eV in DD-r²SCAN and 570 eV in r²SCAN. DD-r²SCAN is a dielectric-dependent global hybrid on r²SCAN, whose 18.4% of exact exchange is the inverse of r²SCAN's optical permittivity. G₀W₀ gives only the slope of the host's gap, on r²SCAN's orbitals and lattice and among 6×6×2 k-points, and warned that its gap or screening isn't converged. Each relaxed cell was searched for lower electronic states, with an open shell's net spin held. A strained one starts from the unstrained structure and magnetic order, so another form may come lower under strain. Dipoles come from the stress less the perfect supercell's, averaged over the defect's own symmetry. Charged formation energies have Kumagai and Oba's correction, with r²SCAN's static permittivity and its slope in the strain. Their dipoles take the band edge's own slope, in place of the program's estimated offset.", "known_error": "Against measurements, and as a share of their mean size, HSE06 missed the volumes of 12 dopants in Si, Ge, GaAs and diamond by 20% on average, the pressure shifts of 16 levels in Si, Ge, GaAs and InP by 19%, and the traceless dipoles of 6 defects in Si and diamond by 26%, with every clear sign right. Most of those levels' shifts are largely the band's own. No other host was checked, and so no oxide or nitride.", "definitions": "Strain and stress are positive in tension. The conventional cell's a lies along x and its b in the plane of x and y, and tensors are listed as xx, yy, zz, yz, xz and xy. The elastic dipole is minus the formation energy's slope in the strain, with the atoms' chemical potentials fixed. The relaxation volume is that energy's slope in the pressure, where 1 Å³ is 6.24 meV/GPa. It's the crystal's change of volume at a fixed number of sites. An atom's listed neighbours are only its nearest, and may leave out bonds that are over about a tenth longer. A charged defect's values depend on where its electrons go, and have the Fermi level tied to the valence band's top unless they name the conduction band. Where a strain splits either edge, dipoles and slopes take its mean, while the series takes the highest valence state and the lowest conduction one. Under biaxial strain the crystal is a film on the named plane with a free face, and under uniaxial stress a bar along the named direction with free sides, both by linear elasticity. The values hold only for the printed form and its copies under the host's symmetry. Any form on an unlike site or along an unlike bond (basal instead of along c, or the reverse) wasn't strained, though it can lie close in energy and have slopes of the other sign.", "notes": [], "host_crystal": {"space_group": "P6_3mc", "a_b_c_Å": {"HSE06": [3.185, 3.185, 5.178], "DD-r²SCAN": [3.171, 3.171, 5.157], "r²SCAN": [3.184, 3.184, 5.184]}, "volume_per_atom_Å3": {"HSE06": 11.37, "DD-r²SCAN": 11.23, "r²SCAN": 11.38}, "bulk_modulus_GPa": {"HSE06": 199, "DD-r²SCAN": 209, "r²SCAN": 196}, "elastic_constants_in_HSE06_GPa": {"C11": 368, "C12": 134, "C13": 96, "C33": 402, "C44": 101, "C66": 117}, "band_gap_eV": {"HSE06": 3.22, "DD-r²SCAN": 3.81, "r²SCAN": 2.37}, "gap_under_pressure_meV_per_GPa": {"HSE06": 38.6, "DD-r²SCAN": 37.6, "r²SCAN": 35.7, "G₀W₀": 46.2}, "dipole_to_add_per_unit_charge_for_the_conduction_band_in_HSE06_eV": [5.9, 5.9, 11.2, 0.0, 0.0, 0.0]}, "states": [{"charge": 2, "net_spin_μB": 3, "structure_in_HSE06": {"point_group_within_0.04_Å": "3m", "in_words": "One Co lies between the sites, with 3 N at 2.04 Å, 3 Ga at 2.33 Å, 3 N at 2.41 Å and 3 Ga at 2.58 Å. The largest moments, in μB, are 2.46 on Co.", "nearest_atoms_Å": ["Co 0.00 0.00 0.00", "N 1.56 -0.90 0.95", "N -1.56 -0.90 0.95", "N 0.00 1.81 0.95", "Ga 1.76 -1.02 -1.13", "Ga -1.76 -1.01 -1.13", "Ga 0.00 2.03 -1.13", "N 1.57 0.91 -1.59", "N -1.57 0.91 -1.59", "N 0.00 -1.81 -1.59", "Ga -1.69 0.97 1.69", "Ga 0.00 -1.95 1.69", "Ga 1.69 0.97 1.69"]}, "Bader_charges_and_volumes_in_HSE06": "Co +1.03 e and 8.3 Å³; the perfect host's Ga +1.69 e and 9.1 Å³; the perfect host's N -1.69 e and 13.7 Å³", "elastic_dipole_eV": {"HSE06": [16.9, 16.9, 8.3, 0.0, 0.0, 0.0], "DD-r²SCAN": [17.6, 17.6, 8.6, 0.0, 0.0, 0.0], "r²SCAN": [17.4, 17.4, 9.5, 0.0, 0.0, 0.0]}, "relaxation_volume_Å3": {"HSE06": 11.3, "DD-r²SCAN": 11.2, "r²SCAN": 12.0}, "relaxation_volume_with_the_Fermi_level_at_the_conduction_band_Å3": {"HSE06": 23.7, "DD-r²SCAN": 23.2, "r²SCAN": 23.4}, "slopes_of_the_formation_energy": {"meV_per_%_of_biaxial_strain": {"(0 0 1)": {"HSE06": -297, "DD-r²SCAN": -310, "r²SCAN": -303}}, "meV_per_%_of_strain_under_uniaxial_stress": {"[1 0 0]": {"HSE06": -101, "DD-r²SCAN": -104, "r²SCAN": -102}}}}, {"charge": 1, "net_spin_μB": 2, "structure_in_HSE06": {"point_group_within_0.04_Å": "3m", "in_words": "One Co lies between the sites, with 3 N at 2.13 Å, 3 Ga at 2.26 Å, 3 N at 2.41 Å and 3 Ga at 2.55 Å. The largest moments, in μB, are 1.77 on Co.", "nearest_atoms_Å": ["Co 0.00 0.00 0.00", "N -1.62 -0.93 1.02", "N 0.00 1.87 1.02", "N 1.62 -0.93 1.02", "Ga 0.00 2.01 -1.03", "Ga 1.74 -1.00 -1.03", "Ga -1.74 -1.00 -1.03", "N 1.59 0.92 -1.56", "N -1.59 0.92 -1.56", "N 0.00 -1.84 -1.56", "Ga 1.65 0.95 1.70", "Ga -1.65 0.95 1.70", "Ga 0.00 -1.90 1.70"]}, "Bader_charges_and_volumes_in_HSE06": "Co +0.56 e and 9.1 Å³", "elastic_dipole_eV": {"HSE06": [14.5, 14.5, 7.1, 0.0, 0.0, 0.0], "DD-r²SCAN": [15.1, 15.1, 7.4, 0.0, 0.0, 0.0], "r²SCAN": [14.8, 14.8, 7.7, 0.0, 0.0, 0.0]}, "relaxation_volume_Å3": {"HSE06": 9.7, "DD-r²SCAN": 9.6, "r²SCAN": 10.1}, "relaxation_volume_with_the_Fermi_level_at_the_conduction_band_Å3": {"HSE06": 15.8, "DD-r²SCAN": 15.6, "r²SCAN": 15.9}, "slopes_of_the_formation_energy": {"meV_per_%_of_biaxial_strain": {"(0 0 1)": {"HSE06": -255, "DD-r²SCAN": -265, "r²SCAN": -260}}, "meV_per_%_of_strain_under_uniaxial_stress": {"[1 0 0]": {"HSE06": -87, "DD-r²SCAN": -89, "r²SCAN": -88}}}}], "levels": [{"transition": "(+2/+1)", "above_the_valence_band_eV": {"HSE06": 1.11, "DD-r²SCAN": 1.31, "r²SCAN": 0.47}, "growth_of_its_distance_from_the_valence_band_meV_per_GPa": {"HSE06": -10, "DD-r²SCAN": -10, "r²SCAN": -12}, "growth_of_its_distance_from_the_conduction_band_meV_per_GPa": {"HSE06": 49, "DD-r²SCAN": 47, "r²SCAN": 47}}], "agreement_of_the_methods": "Each of the defect's volumes and slopes has 3 methods. Of the 10 that aren't close to zero, they agree on every sign, and their range is a median 3% of the largest size. They agree on the order of the charges' volumes.", "series_in_HSE06": {"hydrostatic_pressure": {"volume_change_%": [-1.5, 0.0, 1.5], "pressure_GPa": [3.09, 0.0, -2.88], "band_gap_eV": [3.341, 3.225, 3.11], "charge_+2": {"change_in_formation_energy_meV": [212, 0, -205], "the_same_at_the_conduction_band_meV": [444, 0, -435], "mean_distance_from_Co_to_its_3_nearest_N_Å": [2.037, 2.04, 2.043]}, "charge_+1": {"change_in_formation_energy_meV": [183, 0, -176], "the_same_at_the_conduction_band_meV": [299, 0, -291], "mean_distance_from_Co_to_its_3_nearest_N_Å": [2.119, 2.127, 2.134]}, "(+2/+1)_above_the_valence_band_eV": [1.081, 1.11, 1.14]}, "biaxial_strain_on_(0 0 1)": {"strain_%": [-2.0, -1.0, 0.0, 1.0, 2.0], "stress_GPa": [-9.77, -4.71, 0.0, 4.37, 8.4], "volume_change_per_unit_strain": 1.52, "band_gap_eV": [3.321, 3.282, 3.225, 3.094, 2.944], "rise_of_the_valence_top_beyond_its_mean_slope_meV": [15, 4, 0, 62, 137], "charge_+2": {"change_in_formation_energy_meV": [635, 308, 0, -170, -310], "the_same_at_the_conduction_band_meV": [827, 422, 0, -432, -872], "mean_distance_from_Co_to_its_3_nearest_N_Å": [2.01, 2.025, 2.04, 2.056, 2.072]}, "charge_+1": {"change_in_formation_energy_meV": [541, 263, 0, -190, -359], "the_same_at_the_conduction_band_meV": [637, 320, 0, -321, -640], "mean_distance_from_Co_to_its_3_nearest_N_Å": [2.092, 2.109, 2.127, 2.144, 2.161]}, "(+2/+1)_above_the_valence_band_eV": [1.016, 1.066, 1.11, 1.091, 1.061]}, "uniaxial_stress_along_[1 0 0]": {"strain_%": [-1.0, 0.0, 1.0], "stress_GPa": [-3.15, 0.0, 3.02], "volume_change_per_unit_strain": 0.52, "band_gap_eV": [3.206, 3.225, 3.166], "rise_of_the_valence_top_beyond_its_mean_slope_meV": [39, 0, 36], "charge_+2": {"change_in_formation_energy_meV": [177, 0, -31], "the_same_at_the_conduction_band_meV": [139, 0, -149], "mean_distance_from_Co_to_its_3_nearest_N_Å": [2.035, 2.04, 2.046]}, "charge_+1": {"change_in_formation_energy_meV": [124, 0, -52], "the_same_at_the_conduction_band_meV": [106, 0, -111], "mean_distance_from_Co_to_its_3_nearest_N_Å": [2.121, 2.127, 2.132]}, "(+2/+1)_above_the_valence_band_eV": [1.058, 1.11, 1.089]}}, "run_times": ["HSE06 relaxation and search for lower states of the perfect supercell, in the DFT code (300 atoms): 44 s on one H100.", "HSE06 relaxation and search for lower states, in the DFT code, 2 runs (301 atoms): 50 to 62 s each on one H200.", "HSE06 relaxations and searches for lower states under strain of the perfect supercell, in the DFT code, 3 runs (300 atoms): 83 to 145 s each on one H200.", "HSE06 relaxations and searches for lower states under strain, in the DFT code, 2 runs (301 atoms): 310 to 446 s each on one H200.", "DD-r²SCAN relaxation and search for lower states of the perfect supercell, in the DFT code (300 atoms): 58 s on one H200.", "DD-r²SCAN relaxation and search for lower states, in the DFT code (301 atoms): 101 s on one H100.", "DD-r²SCAN relaxation and search for lower states, in the DFT code (301 atoms): 70 s on one H200.", "r²SCAN relaxation and search for lower states of the perfect supercell, in the DFT code (300 atoms): 103 s on 32 vCPUs (AMD EPYC).", "r²SCAN relaxation and search for lower states, in the DFT code, 2 runs (301 atoms): 157 to 373 s each on 32 vCPUs (AMD EPYC, Intel Xeon)."]}